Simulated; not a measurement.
{"formula": "Sr2P2TeO9", "space_group": "P-1", "property": "band gap", "method": {"name": "HSE06, without phonons or spin–orbit coupling, but for the values that name the coupling", "program": "dft"}, "notes": ["The change that spin–orbit coupling makes to the gap is from HSE06 made self-consistent with it.", "Coordinates of k are in the reciprocal axes of the conventional cell."], "structure": {"cell": {"a": 6.703, "b": 7.269, "c": 8.617, "alpha": 77.71, "beta": 78.83, "gamma": 72.8}, "sites": [["Sr", "2i", 0.1, 0.3766, 0.2433], ["Sr", "2i", 0.3723, 0.8016, 0.4228], ["P", "2i", 0.1327, 0.1309, 0.6383], ["P", "2i", 0.3757, 0.518, 0.8161], ["Te", "2i", 0.344, 0.8959, 0.9576], ["O", "2i", 0.0554, 0.6906, 0.356], ["O", "2i", 0.0667, 0.9406, 0.6711], ["O", "2i", 0.1871, 0.54, 0.9447], ["O", "2i", 0.2816, 0.149, 0.4785], ["O", "2i", 0.2793, 0.1216, 0.7678], ["O", "2i", 0.3243, 0.5267, 0.6496], ["O", "2i", 0.3692, 0.0807, 0.1028], ["O", "2i", 0.4502, 0.6754, 0.15], ["O", "2i", 0.4842, 0.686, 0.8078]], "relaxed_in": "r²SCAN", "starting_structure": "a guess, made by putting other elements into another crystal's structure, and relaxing or resizing it with learned potentials"}, "values": {"band_gap_eV": 5.1, "gap_type": "indirect, but nearly direct", "valence_top_at": "zone-boundary point k = (0.5, 0.5, 0.5)", "conduction_bottom_at": "zone-boundary point k = (0.5, 0.5, 0)", "least_direct_gap_eV": 5.12, "least_direct_gap_at": "zone-boundary point k = (0.5, 0.5, 0.5)", "band_gap_with_spin_orbit_eV": 5.06, "least_direct_gap_with_spin_orbit_eV": 5.09}, "ground_state": {"method": "r²SCAN", "program": "dft", "energy_above_hull_meV_per_atom": 0, "band_gap_eV": 4.11, "band_gap_with_spin_orbit_eV": 4.07, "magnetic_order": "none"}, "notes_on_the_results": {"on_the_method": {"known_error": "In our tests on crystals other than halides to which it gave 4 to 6 eV, HSE06 missed 14 measured band gaps by 0.4 eV on average, nearly always too narrow, and 28 edges of absorption by as much, either way."}}, "run_times": {"this_property": ["HSE06 single point with band energies, 2 runs (28 atoms): 26 s (12 k-points, bands at 2 k-points) and 35 s (18 k-points, bands at 6 k-points) on 16 vCPUs (AMD EPYC).", "HSE06+SOC single point with band energies (28 atoms, 12 k-points, bands at 2 k-points): 1.9 min on 32 vCPUs (AMD EPYC).", "Together these used 77 vCPU-minutes."]}}